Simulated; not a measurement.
{"series": "Adsorption of ethyl compounds, EtX, on Ru(0001), with a quarter layer of O in hcp hollows (2×2), beyond DFT", "what_changes": "the head group X", "about": "These values are gathered from the members' own records, and the series may have further members that aren't given here. A pair of members is compared in the methods that have both. The methods disagree on it if two put it in opposite orders, each by more than any stated margin, and it's otherwise too close to tell if one is within that margin. Signs are counted likewise. A percentage is null where the mean size is within the margin. Agreement between methods doesn't show that they're right.", "quantities": [{"quantity": "adsorption energy, in eV", "methods_and_checks": ["Plane-wave PAW DFT, with one adsorbate in a periodic slab's cell. A learned potential proposed the poses, r²SCAN+rVV10 relaxed the best, and the other functionals took its lowest structure, which they relaxed again on metals and left as it was elsewhere, so another form may be lower in them. Each value is for the lowest structure found in which the adsorbate stays whole, counted from the clean slab and the free adsorbate, and is negative for binding. A member that reacted in every start, or in effect in its lowest structure, is missing. Reactions weren't searched for and no barrier was calculated, so a member with no remark on a lower product may be only metastable too. Members can also differ in their cell, as each one's coverage shows, and unlike surfaces in their slab's thickness and in how fully they're ended. The methods beyond DFT are single points on r²SCAN+rVV10's structures. The RPA takes the whole slab and PBEsol's orbitals, and rSE adds renormalised single excitations. A CCSD(T)-corrected value is RPA+rSE's on the slab, or failing that r²SCAN+rVV10's, plus CCSD(T)'s difference from it on a capped cluster."], "members": [{"member": "EtOH", "note": "1.0 per nm²; O bonded to the surface's Ru at 2.21 Å, hydrogen-bonded; in r²SCAN+rVV10 its class is unchecked against measurements; in RPA its class is unchecked against measurements", "RPA": -0.97, "r²SCAN+rVV10": -1.23, "rev-vdW-DF2": -1.04, "vdW-DF2": -0.86}, {"member": "EtSH", "note": "1.0 per nm²; S bonded to the surface's Ru at 2.39 Å, hydrogen-bonded; in r²SCAN+rVV10 its class is unchecked against measurements; in RPA its class is unchecked against measurements", "RPA": -1.41, "r²SCAN+rVV10": -1.71, "rev-vdW-DF2": -1.54, "vdW-DF2": -1.12}], "agreement": {"margin": 0.05, "all methods": {"on_each_member's_sign": {"agree": 2, "disagree": 0}, "on_each_pair's_order": {"agree": 1, "disagree": 0}}, "r²SCAN+rVV10 against RPA": {"on_each_member's_sign": {"agree": 2, "disagree": 0}, "on_each_pair's_order": {"agree": 1, "disagree": 0}, "mean_difference": -0.28, "mean_absolute_difference_as_percent_of_the_mean_size": 23.5, "mean_absolute_difference_in_changes_between_members_as_percent_of_their_mean_size": 9.1}, "rev-vdW-DF2 against RPA": {"on_each_member's_sign": {"agree": 2, "disagree": 0}, "on_each_pair's_order": {"agree": 1, "disagree": 0}, "mean_difference": -0.1, "mean_absolute_difference_as_percent_of_the_mean_size": 8.4, "mean_absolute_difference_in_changes_between_members_as_percent_of_their_mean_size": 13.6}, "vdW-DF2 against RPA": {"on_each_member's_sign": {"agree": 2, "disagree": 0}, "on_each_pair's_order": {"agree": 1, "disagree": 0}, "mean_difference": 0.2, "mean_absolute_difference_as_percent_of_the_mean_size": 16.8, "mean_absolute_difference_in_changes_between_members_as_percent_of_their_mean_size": 40.9}}}]}